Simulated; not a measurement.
{"film": "amorphous InGaZnO₄ (cooled at 270 K/ps)", "defect": "an added H₂ molecule", "series": "H₂ molecules in amorphous InGaZnO₄ (cooled at 270 K/ps), from site to site", "method": "Plane-wave PAW DFT in our DFT code, at the one k-point (¼, ¼, ¼) and at the film's own fixed lattice. r²SCAN found the structures, with the middle of a smooth cutoff at 330 eV in the searches and then at 540 eV. HSE06, DD-PBE0 and HISS are single points at those structures, at 510 eV. DD-PBE0 has 1/ε∞ = 0.279 of exact exchange, by the film's calculated ε∞, and HISS is a double range-separated hybrid. An even number of electrons was relaxed without spin, and then tested for a lower magnetic state in r²SCAN, but in the hybrids only at saddles with a narrow gap. \"HSE06, relaxed\" is no single point, but has each structure converged again in HSE06. At each charge DFT relaxed starting structures about the site, and for a full shell that stayed there a learned potential proposed more. The lowest form at the site was taken, which needn't be the lowest in the cell. Where hops were searched, it then settled, step by step, into any lower minimum that it reaches with its electrons kept, either over less than 0.2 eV or, if that minimum is no hop away, by a way no higher than its lowest hop. Values are for the settled form unless they say otherwise. Only intact H₂ was searched, and a split pair may lie lower. Its turning is treated as a harmonic vibration, which is crude in a wide void. A hop moves an O or H by over 1.5 Å to another site, or changes what an H is bonded to. It keeps any trapped electrons at every minimum and saddle on its way, and in r²SCAN has a barrier back of at least 0.15 eV. Its barrier is r²SCAN's highest saddle over the start, with no zero-point energy or correction for images. Where it has several, those within 0.1 eV of that one were tested too, and some lower ones, as where its prefactor is large. Its rate adds the waiting time over any of them that lengthens the wait by a quarter or more in some method. An untested one may still be the slowest. A rate is along that one way, and counts no time in any minimum but the start. A hop's end may fall further. A single hop may be undone, so these aren't the activation energies of diffusion. Climbing-image nudged elastic bands (NEBs) ran towards the likeliest neighbouring minima. A saddle was sought at each hump, and any that converged was relaxed down both sides, until saddles, or NEBs with no hump, joined the two ends, or a few rounds had run. The lowest hops found are given, with each sort of end in turn. Rates are from harmonic transition-state theory with quantum modes and no thermal expansion, times Skodje and Truhlar's tunnelling factor for a parabolic barrier. A prefactor is one saddle's rate divided by exp(−barrier/kT), so it includes the zero-point energy, which the barrier leaves out. Every method's rate has r²SCAN's prefactor, in which any other mode within 15 cm⁻¹ of zero counts as 15. The modes are the whole cell's, at the lower cutoff. Structures and charges are r²SCAN's. In, Ga and Zn count as bonded to O within 2.65, 2.35 and 2.5 Å, and to H within 2.45, 2.2 and 2.25. A bond to O is broken or made if it passes that by 0.15 Å on both sides. Coordinates are in Å from the O, the vacant site, the H or the middle of two H.", "film's_making": "The film is modelled by 8 cubic, periodic and stoichiometric cells of 168 atoms, with no surface and no hydrogen of their own. A learned potential cooled each from a melt, at 270 K/ps from 1,900 to 700 K, at no pressure. r²SCAN relaxed the cells to zero pressure, though a cube keeps a shear stress of about 1 GPa, and aged them: it put a vacancy (neutral, and +2) or a proton at each O, or a hydride beside each metal atom, relaxed, undid that and relaxed again, and kept any form that was over 0.04 eV lower with no O–O or metal–metal bond. A wider search can still find lower ones. A sputtered or ALD film isn't made so, and its structure may differ.", "known_errors": "At 34 sites r²SCAN's search was repeated with twice the effort and another seed. Of their 50 lowest barriers, 37 stayed within 0.05 eV. The rest moved by a median of 24%, and three several-fold, mostly as the defect began in another form. At the full cutoff and with opposite finite differences, 12 hops' r²SCAN prefactors moved by 0.08 of a decade (root mean square; 20%), but the harmonic approximation itself wasn't tested. Converged again in cells eight times as large, in r²SCAN at the lower cutoff, 61 barriers moved by 0.10 eV (root mean square; 12% of their mean), and most where the defect rearranges the film widely. Nine more had saddles whose filled level lay over r²SCAN's conduction edge or within 0.3 eV of it, and at least four of those ionised. Even with their electrons kept at the defect, the nine fell by 25% on average (17% in HSE06 at those structures), and two by over 75%. At the same structures, 31 r²SCAN barriers differed in VASP by 0.05 eV (root mean square; 6%). Against the RPA at the same structures, 36 barriers of defects with H were on average 12% lower in r²SCAN, and 7 to 8% in HSE06 and DD-PBE0, while HISS's scattered by 12%. For 24 of bare vacancies, the root mean square difference was 5% in HSE06 and DD-PBE0, 10% in r²SCAN and 14% in HISS.", "lab_check": "We found no measured barrier or rate that is known to be this defect's, so these values are unchecked. Models of films' anneals and transistors' drift that were built on like calculations have missed their tests against measurements.", "cell": {"atoms": "In24 Ga24 Zn24 O96", "side_Å": 12.87, "film's_density_g/cm³": 5.75}, "site": "cell 4, site 151, an O that was chosen beside its cell's widest void", "charges": [{"charge": "0", "start": {"hydrogen_is": "one H on metal and a hydroxyl", "hydrogen": [{"nearest_O_Å": 0.984, "next_O_Å": 2.7, "between_those_O_Å": 2.96, "nearest_O's_metals": "Zn at 2.04 Å (5 O), Zn at 2.06 Å (4 O), In at 2.21 Å (5 O)", "other_H_Å": 1.61, "Bader_charge_e": 0.58}, {"nearest_O_Å": 2.573, "its_metals": "Zn at 1.68 Å (3 O), In at 2.10 Å (5 O)", "other_H_Å": 1.61, "Bader_charge_e": -0.47}]}, "search": "66 relaxations at neighbouring places, 43 NEBs and 47 saddles", "hops": [{"hop": "the proton moves to another O", "saddles_on_the_way": 1, "places_move,_whichever_atoms_take_them,_by_Å": {"the hydroxyl's O": 3.31, "the proton": 3.22, "the hydride": 0.14}, "film's_change": {"furthest_move": "O by 0.51 Å", "move_over_0.5_Å": "1 O"}, "saddle": {"its_unstable_mode_moves_most": "H", "hydrogen": [{"nearest_O_Å": 1.23, "next_O_Å": 1.28, "between_those_O_Å": 2.48, "nearest_O's_metals": "Zn at 1.95 Å (4 O), Zn at 2.07 Å (4 O), In at 2.19 Å (6 O)", "other_H_Å": 2.297, "Bader_charge_e": 0.61}, {"nearest_O_Å": 2.628, "its_metals": "Zn at 1.62 Å (3 O), In at 1.99 Å (5 O)", "other_H_Å": 2.297, "Bader_charge_e": -0.44}], "atoms_within_3.5_Å_of_the_moving_H_xyz": "H 0.00 0.00 0.00; O 0.92 0.16 -0.81; O -0.87 0.17 0.92; Zn 1.33 1.46 0.59; H -0.74 -2.00 -0.85; In -2.05 -1.53 0.57; In 0.32 1.73 -2.22; Zn 2.54 -0.87 -1.58; O 0.84 2.97 -0.58; In -0.71 0.49 3.03; O -1.84 2.35 -1.14; O 1.12 1.88 2.43; Zn 0.49 -3.03 -1.13; Zn -3.15 0.91 -1.12; O 1.26 -3.18 0.71", "imaginary_wavenumber_cm⁻¹": 1245}, "end": {"hydrogen_is": "one H on metal and a hydroxyl", "hydrogen": [{"nearest_O_Å": 0.981, "next_O_Å": 1.9, "between_those_O_Å": 2.84, "nearest_O's_metals": "In at 2.15 Å (5 O), In at 2.17 Å (5 O)", "other_H_Å": 3.469, "Bader_charge_e": 0.6}, {"nearest_O_Å": 2.711, "its_metals": "Zn at 1.66 Å (3 O), In at 1.94 Å (5 O)", "other_H_Å": 3.469, "Bader_charge_e": -0.43}]}, "end_over_the_start_eV": {"r²SCAN": 0.14, "HSE06": 0.12, "DD-PBE0": 0.12, "HISS": 0.08, "HSE06, relaxed": 0.12}, "barrier_eV": {"r²SCAN": 0.92, "HSE06": 0.96, "DD-PBE0": 0.98, "HISS": 1.04, "HSE06, relaxed": 0.94}, "barrier's_range_across_methods": {"eV": 0.12, "percent_of_their_mean": 13}, "zero-point_change_eV": -0.13, "rates": {"100 °C": {"prefactor_THz": 2200.0, "log10_of_the_rate_per_second": {"r²SCAN": 2.9, "HSE06": 2.4, "DD-PBE0": 2.1, "HISS": 1.3, "HSE06, relaxed": 2.6}, "range_in_decades": 1.6, "H's_rate_over_D's": 6.7}, "250 °C": {"prefactor_THz": 430.0, "log10_of_the_rate_per_second": {"r²SCAN": 5.8, "HSE06": 5.4, "DD-PBE0": 5.2, "HISS": 4.6, "HSE06, relaxed": 5.5}, "range_in_decades": 1.2, "H's_rate_over_D's": 3.3}, "400 °C": {"prefactor_THz": 210.0, "log10_of_the_rate_per_second": {"r²SCAN": 7.5, "HSE06": 7.1, "DD-PBE0": 7.0, "HISS": 6.5, "HSE06, relaxed": 7.3}, "range_in_decades": 0.9, "H's_rate_over_D's": 2.5}}}, {"hop": "H moves among the metals", "saddles_on_the_way": 1, "places_move,_whichever_atoms_take_them,_by_Å": {"the hydroxyl's O": 0.08, "the proton": 0.21, "the hydride": 2.48}, "film's_change": {"furthest_move": "Zn by 0.76 Å", "move_over_0.5_Å": "1 Zn", "bonds_made": "1 Zn–O"}, "saddle": {"its_unstable_mode_moves_most": "H", "hydrogen": [{"nearest_O_Å": 0.968, "next_O_Å": 2.65, "between_those_O_Å": 2.94, "nearest_O's_metals": "Zn at 2.07 Å (5 O), Zn at 2.07 Å (4 O), In at 2.24 Å (5 O)", "other_H_Å": 2.862, "Bader_charge_e": 0.58}, {"nearest_O_Å": 2.429, "its_metals": "Ga at 1.87 Å (4 O), Zn at 2.14 Å (3 O)", "other_H_Å": 2.862, "Bader_charge_e": -0.5}], "atoms_within_3.5_Å_of_the_moving_H_xyz": "H 0.00 0.00 0.00; Ga -0.35 -1.59 -0.93; Zn 1.85 -0.58 0.92; O 0.87 -2.23 0.39; O 0.14 -0.67 -2.45; Ga -2.45 0.01 0.76; O -1.43 -0.48 2.26; O -1.95 -1.92 0.07; H 1.49 2.29 0.85; Zn 1.90 0.14 -2.17; O -1.96 1.92 1.03; O 2.92 0.45 -0.40; Zn -0.72 -2.47 1.79; In -1.02 1.52 2.95", "imaginary_wavenumber_cm⁻¹": 274}, "end": {"hydrogen_is": "one H on metal and a hydroxyl", "hydrogen": [{"nearest_O_Å": 0.967, "next_O_Å": 2.65, "between_those_O_Å": 2.95, "nearest_O's_metals": "Zn at 2.07 Å (5 O), Zn at 2.08 Å (4 O), In at 2.24 Å (5 O)", "other_H_Å": 3.517, "Bader_charge_e": 0.58}, {"nearest_O_Å": 2.46, "its_metals": "Ga at 1.72 Å (5 O), Ga at 1.82 Å (4 O)", "other_H_Å": 3.517, "Bader_charge_e": -0.49}]}, "end_over_the_start_eV": {"r²SCAN": 0.4, "HSE06": 0.44, "DD-PBE0": 0.44, "HISS": 0.47, "HSE06, relaxed": 0.44}, "barrier_eV": {"r²SCAN": 0.97, "HSE06": 1.01, "DD-PBE0": 1.02, "HISS": 1.13, "HSE06, relaxed": 1.01}, "barrier's_range_across_methods": {"eV": 0.17, "percent_of_their_mean": 16}, "zero-point_change_eV": -0.06, "rates": {"100 °C": {"prefactor_THz": 50.0, "log10_of_the_rate_per_second": {"r²SCAN": 0.6, "HSE06": 0.0, "DD-PBE0": -0.1, "HISS": -1.6, "HSE06, relaxed": 0.1}, "range_in_decades": 2.3, "H's_rate_over_D's": 1.4}, "250 °C": {"prefactor_THz": 38.0, "log10_of_the_rate_per_second": {"r²SCAN": 4.3, "HSE06": 3.8, "DD-PBE0": 3.7, "HISS": 2.7, "HSE06, relaxed": 3.9}, "range_in_decades": 1.6, "H's_rate_over_D's": 1.2}, "400 °C": {"prefactor_THz": 35.0, "log10_of_the_rate_per_second": {"r²SCAN": 6.3, "HSE06": 6.0, "DD-PBE0": 5.9, "HISS": 5.1, "HSE06, relaxed": 6.0}, "range_in_decades": 1.2, "H's_rate_over_D's": 1.2}}}, {"hop": "from one H on metal and a hydroxyl to H₂", "saddles_on_the_way": 2, "H_moves_Å": [3.34, 3.85], "film's_change": {"furthest_move": "Zn by 0.68 Å", "move_over_0.5_Å": "1 Zn", "bonds_made": "1 Zn–O"}, "saddle": {"its_unstable_mode_moves_most": "H", "hydrogen": [{"nearest_O_Å": 2.047, "its_metals": "Zn at 2.19 Å (4 O)", "other_H_Å": 0.749, "Bader_charge_e": -0.07}, {"nearest_O_Å": 1.859, "other_H_Å": 0.749, "Bader_charge_e": 0.06}], "atoms_within_3.5_Å_of_the_moving_H_xyz": "H 0.00 0.00 0.00; H -0.72 0.18 0.04; O 0.85 -1.66 0.85; Zn -0.28 -1.93 -1.00; Zn 1.56 -0.06 1.77; O -0.37 -0.41 -2.35; O -1.93 1.56 -0.28; O 0.06 1.01 2.32; Zn -1.29 1.26 -2.06; In -0.69 2.53 1.10; Zn 1.65 -0.60 -2.66; O 2.85 1.21 0.95; O 2.55 1.11 -1.85", "imaginary_wavenumber_cm⁻¹": 391}, "end": {"hydrogen_is": "H₂", "hydrogen": [{"nearest_O_Å": 2.106, "other_H_Å": 0.749, "Bader_charge_e": 0.03}, {"nearest_O_Å": 2.336, "its_metals": "In at 2.42 Å (5 O)", "other_H_Å": 0.749, "Bader_charge_e": -0.05}]}, "end_over_the_start_eV": {"r²SCAN": 0.88, "HSE06": 0.97, "DD-PBE0": 0.98, "HISS": 0.99, "HSE06, relaxed": 0.97}, "barrier_eV": {"r²SCAN": 1.35, "HSE06": 1.42, "DD-PBE0": 1.43, "HISS": 1.44, "HSE06, relaxed": 1.42}, "barrier's_range_across_methods": {"eV": 0.1, "percent_of_their_mean": 7}, "zero-point_change_eV": -0.05, "rates": {"100 °C": {"prefactor_THz": 53.0, "log10_of_the_rate_per_second": {"r²SCAN": -4.5, "HSE06": -5.5, "DD-PBE0": -5.5, "HISS": -5.8, "HSE06, relaxed": -5.5}, "range_in_decades": 1.3, "H's_rate_over_D's": 1.6}, "250 °C": {"prefactor_THz": 45.0, "log10_of_the_rate_per_second": {"r²SCAN": 0.7, "HSE06": 0.0, "DD-PBE0": -0.1, "HISS": -0.3, "HSE06, relaxed": 0.0}, "range_in_decades": 0.9, "H's_rate_over_D's": 1.4}, "400 °C": {"prefactor_THz": 44.0, "log10_of_the_rate_per_second": {"r²SCAN": 3.5, "HSE06": 3.0, "DD-PBE0": 3.0, "HISS": 2.8, "HSE06, relaxed": 3.0}, "range_in_decades": 0.7, "H's_rate_over_D's": 1.3}}}]}], "note_on_the_runs": "A run of rough relaxations has up to four, with the time of all and the steps of the longest.", "run_times": ["rough r²SCAN relaxations of a search, in our DFT code, 18 runs (170 atoms): 90 to 532 s each on 8 vCPUs (AMD EPYC, Intel Xeon).", "rough r²SCAN bands, with their saddles and descents, in our DFT code, 43 runs (170 atoms): 151 to 1,608 s each on 8 vCPUs (AMD EPYC, Intel Xeon).", "r²SCAN saddle search and single point, in our DFT code, 3 runs (170 atoms): 275 to 348 s each on 8 vCPUs (AMD EPYC).", "single points in HSE06, DD-PBE0, HISS, with the search for lower states, in our DFT code, 6 runs (170 atoms): 39 to 65 s each on one H200.", "HSE06 saddle search and single point, in our DFT code, 3 runs (170 atoms): 26 to 68 s each on one H200.", "r²SCAN relaxation and single point, in our DFT code, 3 runs (170 atoms): 252 to 277 s each on 8 vCPUs (AMD EPYC).", "HSE06 relaxation and single point, in our DFT code, 3 runs (170 atoms): 25 to 32 s each on one H200.", "the whole cell's rough r²SCAN force constants, by finite differences, in our DFT code, 4 runs (170 atoms): 174 to 440 s each on one H200."]}